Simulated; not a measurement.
{"material": "P3₂21 SiO₂(10-10) on Fm-3m ZrO₂(110)", "family": "junctions of semiconductors and insulators", "design": {"substrate": "ZrO2 Fm-3m", "film": "SiO2", "fit": 1}, "method": "One abrupt interface between two stoichiometric slabs in vacuum, at 0 K, with the film strained to the substrate. Indices are on the axes of each space group's standard setting. Each crystal was relaxed beforehand in r²SCAN+rVV10 in VASP. The learned potential PET-MAD ranked its faces and endings, and with D3 chose the arrangement, and but for magnetic metals and some other magnets set the film's thinning and inner displacements and each slab's far face, which DFT holds as they are. r²SCAN+rVV10 in our DFT code (PAW, 480 eV, dipole correction) relaxed up to 6 Å on each side of the interface, and the same atoms of each slab alone, for up to three pairs of endings. The values are those of the pair with the highest work of separation less the cost of its two cuts, which is the potential's less what the bare slabs gain in DFT. That pair's bare film is then compared, by its shape, with a table, made once beforehand, of the substrates that this library's calculations relaxed for the same cut of its face. Here the most like of them lies clearly above the lowest in a cell that tiles this one, of those with no more paired anions. So the film is also started from that lowest slab, strained to fit, and relaxed and run in the same way as the search's. It ends 0.40 J/m² lower, so the work of separation, the film's bare levels and the dipole are that film's. The field that carries the film's band edges to the interface in the joined cell is still fitted with the search's own film. Band edges are those of the unstrained bulk crystals in HSE06, plus any spin–orbit shift, lined up by the atoms' potentials in each slab's middle, and followed to the interface along any field there. The spin–orbit shifts of ZrO₂ are from r²SCAN in VASP.", "check_against_measurements": {"summary": "The valence offsets were compared with published measurements on 103 pairs, whatever face was measured, and the conduction offsets on 40, many of them derived from measured gaps. They were 0.91 and 0.93 eV off (root mean square). Half of the valence offsets were within 0.38 eV, but 19 missed by over 1 eV, and the worst by 3.9 eV. Sorted afterwards, those with a face that is said to be made neutral by a partly filled plane, or with a warning of a field, did no better than predicting no change, and those with a gap of over 6 eV were about 1.2 eV off. The work and the dipole are unchecked. About a fifth of the library was added after this comparison: most of its magnets, ordered alloys and semimetals, every crystal of over 24 atoms, and those with Pr, Nd or a noble gas.", "properties": {"valence offset": {"bar": "missed, with a mean error in a change of 0.92 eV, against a bar of 0.35 and 1.76 for predicting no change", "least_change_taken_as_resolved": "0.95 eV"}, "conduction offset": {"bar": "missed, with a mean error in a change of 0.70 eV, against a bar of 0.35 and 1.42 for predicting no change", "least_change_taken_as_resolved": "0.95 eV"}}}, "known_limit": "Our DFT code often warns that a k-mesh, which is shifted off Γ, lacks the crystal's symmetry. For 107 bulk crystals with that warning, the HSE06 gaps were within 0.1 eV of VASP's. Its effect on the slabs is untested.", "warnings": ["Nothing tests how far the two crystals would react in time, or whether this interface could be grown. Other faces, endings or oxygen contents can give very different values."], "caution": "Some of these results are doubtful; see the notes after them.", "substrate": {"formula": "ZrO2", "space_group": "Fm-3m", "lattice_lengths_A": [5.081, 5.081, 5.081], "face": "(110)", "cells_in_the_ending": 1, "outer_planes_before_relaxing": "ZrO₂, ZrO₂ at 1.8 Å", "on_the_relaxed_bare_face": "each element's outermost atom lies at a depth of 0.0 Å for O and 0.3 Å for Zr", "hse06_gap_eV": 5.0, "r2scan_rvv10_gap_without_spin_orbit_coupling_eV": 3.89, "spin_orbit_coupling_included": true, "bare_ionisation_energy_eV": 6.54, "bare_electron_affinity_eV": 1.54}, "film": {"formula": "SiO2", "space_group": "P3_221", "lattice_lengths_A": [4.874, 4.874, 5.383], "face": "(10-10)", "cells_in_the_ending": 1, "outer_planes_before_relaxing": "O, SiO at 0.7 Å, SiO at 1.2 Å, O at 1.9 Å", "on_the_relaxed_bare_face": "each element's outermost atom lies at a depth of 0.0 Å for O and 1.2 Å for Si", "note": "The lattice lengths are the unstrained crystal's, and the bare levels the strained film's.", "hse06_gap_eV": 7.86, "r2scan_rvv10_gap_without_spin_orbit_coupling_eV": 6.59, "spin_orbit_coupling_included": false, "bare_ionisation_energy_eV": null, "bare_electron_affinity_eV": null}, "fit": "2 cells of SiO₂(10-10) on 3 of ZrO₂(110), with [1-210] along [001], in 54.8 Å² and 189 atoms; the film is strained by +4.2% and +0.1% in the plane and −0.8% along its normal", "values": {"valence_offset_eV": -0.08, "conduction_offset_eV": 2.78, "work_of_separation_J_per_m2": 2.58, "shortest_distance_across_A": 1.62, "interface_dipole_eV": null, "alignment": "between types I and II, as the two valence edges are nearly level"}, "standard_errors": {}, "definitions": {"valence_offset_eV": "The film's valence edge less the substrate's.", "conduction_offset_eV": "The film's conduction edge less the substrate's.", "work_of_separation_J_per_m2": "The energy to part the interface into two relaxed slabs, with the film still strained.", "shortest_distance_across_A": "The shortest distance between an atom of the substrate and one of the film.", "interface_dipole_eV": "How far joining raises the film's levels against the substrate's, from where a common vacuum level puts them."}, "search": ["the learned potential PET-MAD, with D3's dispersion, relaxed 32 placings of 2 pairs of endings, and has a work of separation of 2.92 J/m² for this one, against its own bare slabs", "ZrO₂ ends, before relaxing and in one cell of its face, in ZrO₂, ZrO₂ at 1.8 Å", "SiO₂ ends, before relaxing and in one cell of its face, in O, SiO at 0.7 Å, SiO at 1.2 Å, O at 1.9 Å", "SiO₂ is chiral, and the search may have laid it in either hand"], "other_endings": ["with SiO₂ ending in O, Si at 0.6 Å, O at 1.1 Å, O at 1.7 Å, the search's own cells rank 0.44 J/m² behind in the same DFT, and that pair was taken no further"], "bonding": "shortest distance across 1.62 Å (Si–O, the film's atom first); contacts within 1.17 times their covalent radii and 0.7 Å of both atoms' shortest: Si–O 3.7 per nm² at 1.62–1.64 Å, O–Zr 3.7 per nm² at 1.94–2.00 Å", "structure": {"cell_A": [[0.0, 5.081, 0.0], [-10.778, 0.0, 0.0], [0.0, 0.0, 53.76]], "symbols": "Zr O O Zr O O Zr O O Zr O O Zr O O Zr O O Zr O O Zr O O Zr O O Zr O O Zr O O Zr O O Zr O O Zr O O Zr O O Zr O O Zr O O Zr O O Zr O O Zr O O Zr O O Zr O O Zr O O Zr O O Zr O O Zr O O Zr O O Zr O O Zr O O Zr O O Zr O O Zr O O Zr O O O Si O O O Si Si O O O Si O O O Si Si O O O Si O O O Si Si O O O Si O O O Si Si O O O Si O O O Si Si O O O Si O O O Si Si O O O Si O O O Si Si O O O Si O O O Si Si O O O Si O O O Si Si O O O Si O O O Si Si O O", "substrate_atoms": 99, "positions_from_the_learned_potential_A": [[-7.18, 5.08, 6.91], [-5.39, 1.23, 6.65], [-5.39, 3.86, 6.65], [-5.39, 2.54, 8.3], [-7.18, 3.8, 8.48], [-7.18, 1.27, 8.48], [-7.19, 0.0, 10.35], [-5.39, 1.27, 10.28], [-5.39, 3.82, 10.28], [-5.39, 2.54, 12.06], [-7.19, 3.81, 12.06], [-7.19, 1.27, 12.06], [-7.19, 0.0, 13.86], [-5.39, 1.27, 13.86], [-5.39, 3.81, 13.86], [-5.39, 2.54, 15.66], [-7.19, 3.81, 15.66], [-7.19, 1.27, 15.66], [-7.19, 0.0, 17.45], [-5.39, 1.27, 17.45], [-5.39, 3.81, 17.45], [-5.39, 2.54, 19.25], [-7.19, 3.81, 19.25], [-7.19, 1.27, 19.25], [-7.22, 5.07, 21.09], [-5.46, 1.22, 21.04], [-5.23, 3.73, 21.08], [-5.42, 2.43, 22.81], [-6.91, 3.92, 22.94], [-7.27, 1.37, 22.84], [-7.3, 0.17, 24.81], [-5.4, 1.22, 24.53], [-5.91, 3.93, 25.7], [-3.59, 5.08, 6.91], [-1.8, 1.23, 6.65], [-1.8, 3.86, 6.65], [-1.79, 2.54, 8.3], [-3.59, 3.8, 8.48], [-3.59, 1.27, 8.48], [-3.59, 0.0, 10.35], [-1.8, 1.27, 10.28], [-1.8, 3.82, 10.28], [-1.8, 2.54, 12.06], [-3.59, 3.81, 12.06], [-3.59, 1.27, 12.06], [-3.59, 0.0, 13.86], [-1.8, 1.27, 13.86], [-1.8, 3.81, 13.86], [-1.8, 2.54, 15.66], [-3.59, 3.81, 15.66], [-3.59, 1.27, 15.66], [-3.59, 0.0, 17.45], [-1.8, 1.27, 17.45], [-1.8, 3.81, 17.45], [-1.8, 2.54, 19.25], [-3.59, 3.81, 19.25], [-3.59, 1.27, 19.25], [-3.6, 0.01, 20.95], [-1.75, 1.2, 21.02], [-1.95, 3.72, 21.07], [-1.8, 2.41, 22.77], [-3.57, 3.63, 23.46], [-3.6, 1.22, 22.68], [-3.65, 0.2, 24.65], [-1.79, 1.13, 24.44], [-0.6, 3.81, 25.8], [-10.78, 5.08, 6.91], [-8.98, 1.23, 6.65], [-8.98, 3.86, 6.65], [-8.98, 2.54, 8.3], [-10.78, 3.8, 8.48], [-10.78, 1.27, 8.48], [-0.0, 0.0, 10.35], [-8.98, 1.27, 10.28], [-8.98, 3.82, 10.28], [-8.98, 2.54, 12.06], [0.0, 3.81, 12.06], [0.0, 1.27, 12.06], [0.0, 0.0, 13.86], [-8.98, 1.27, 13.86], [-8.98, 3.81, 13.86], [-8.98, 2.54, 15.66], [0.0, 3.81, 15.66], [0.0, 1.27, 15.66], [0.0, 0.0, 17.45], [-8.98, 1.27, 17.45], [-8.98, 3.81, 17.45], [-8.98, 2.54, 19.25], [0.0, 3.81, 19.25], [0.0, 1.27, 19.25], [-10.72, 0.01, 21.05], [-8.96, 1.11, 20.93], [-8.99, 3.71, 21.15], [-8.94, 2.64, 23.03], [-0.28, 3.99, 22.94], [-10.7, 1.46, 22.7], [-10.68, 0.17, 24.57], [-9.07, 1.4, 24.63], [-8.93, 4.02, 24.46], [-0.57, 1.53, 47.11], [-1.53, 2.02, 46.06], [-2.94, 1.36, 45.67], [-1.26, 3.23, 45.02], [-4.45, 4.63, 44.51], [-3.65, 0.93, 44.28], [-5.43, 3.48, 43.97], [-4.65, 2.08, 43.76], [-2.48, 0.73, 43.18], [-0.7, 3.94, 42.56], [-1.89, 4.88, 42.0], [-3.08, 3.94, 41.44], [-1.29, 0.76, 40.86], [-4.39, 1.95, 40.28], [-3.72, 3.41, 40.06], [-5.48, 0.87, 39.77], [-4.82, 4.49, 39.54], [-2.53, 3.3, 38.97], [-0.73, 1.4, 38.39], [-1.91, 2.35, 37.82], [-3.09, 1.4, 37.25], [-1.29, 3.3, 36.67], [-4.39, 4.49, 36.1], [-3.72, 0.87, 35.87], [-5.48, 3.41, 35.58], [-4.82, 1.95, 35.36], [-2.53, 0.76, 34.78], [-0.73, 3.94, 34.2], [-1.91, 4.89, 33.63], [-3.09, 3.94, 33.07], [-1.29, 0.76, 32.48], [-4.39, 1.95, 31.91], [-3.72, 3.41, 31.68], [-5.49, 0.88, 31.39], [-4.82, 4.51, 31.19], [-2.56, 3.25, 30.57], [-0.72, 1.38, 30.02], [-1.98, 2.22, 29.46], [-3.13, 1.16, 29.06], [-1.45, 3.05, 28.18], [-5.14, 4.76, 28.13], [-4.06, 0.83, 27.78], [-5.71, 3.5, 27.27], [-4.69, 2.24, 27.29], [-3.23, 0.21, 26.55], [-5.96, 1.53, 47.11], [-6.92, 2.02, 46.06], [-8.33, 1.36, 45.67], [-6.65, 3.23, 45.02], [-9.84, 4.63, 44.51], [-9.04, 0.93, 44.28], [-0.05, 3.48, 43.97], [-10.04, 2.08, 43.76], [-7.87, 0.73, 43.18], [-6.09, 3.94, 42.56], [-7.28, 4.88, 42.0], [-8.47, 3.94, 41.44], [-6.68, 0.76, 40.86], [-9.78, 1.95, 40.28], [-9.11, 3.41, 40.06], [-0.1, 0.87, 39.77], [-10.21, 4.49, 39.54], [-7.92, 3.3, 38.97], [-6.12, 1.4, 38.39], [-7.3, 2.35, 37.82], [-8.48, 1.4, 37.25], [-6.68, 3.3, 36.67], [-9.78, 4.49, 36.1], [-9.11, 0.87, 35.87], [-0.1, 3.41, 35.58], [-10.21, 1.95, 35.36], [-7.92, 0.76, 34.78], [-6.12, 3.94, 34.2], [-7.3, 4.89, 33.63], [-8.48, 3.94, 33.07], [-6.68, 0.76, 32.48], [-9.78, 1.95, 31.91], [-9.11, 3.41, 31.68], [-0.09, 0.87, 31.4], [-10.22, 4.48, 31.2], [-7.96, 3.29, 30.56], [-6.14, 1.47, 30.03], [-7.43, 2.25, 29.44], [-8.63, 1.2, 29.11], [-7.04, 3.02, 28.07], [-9.88, 4.26, 27.89], [-9.15, 0.62, 27.69], [-0.15, 3.19, 27.22], [-10.27, 1.68, 27.06], [-7.89, 0.45, 26.71]], "relaxed_positions_A": [[-7.18, 5.08, 6.91], [-5.39, 1.23, 6.65], [-5.39, 3.86, 6.65], [-5.39, 2.54, 8.3], [-7.18, 3.8, 8.48], [-7.18, 1.27, 8.48], [-7.19, 0.0, 10.35], [-5.39, 1.27, 10.28], [-5.39, 3.82, 10.28], [-5.39, 2.54, 12.06], [-7.19, 3.81, 12.06], [-7.19, 1.27, 12.06], [-7.19, 0.0, 13.86], [-5.39, 1.27, 13.86], [-5.39, 3.81, 13.86], [-5.39, 2.54, 15.66], [-7.19, 3.81, 15.66], [-7.19, 1.27, 15.66], [-7.19, 0.0, 17.45], [-5.39, 1.27, 17.45], [-5.39, 3.81, 17.45], [-5.39, 2.54, 19.25], [-7.19, 3.81, 19.25], [-7.19, 1.27, 19.25], [-7.22, 5.07, 21.1], [-5.46, 1.19, 21.04], [-5.23, 3.71, 21.08], [-5.43, 2.42, 22.81], [-6.91, 3.92, 22.95], [-7.28, 1.37, 22.82], [-7.3, 0.17, 24.82], [-5.39, 1.23, 24.53], [-5.9, 3.94, 25.7], [-3.59, 5.08, 6.91], [-1.8, 1.23, 6.65], [-1.8, 3.86, 6.65], [-1.79, 2.54, 8.3], [-3.59, 3.8, 8.48], [-3.59, 1.27, 8.48], [-3.59, 0.0, 10.35], [-1.8, 1.27, 10.28], [-1.8, 3.82, 10.28], [-1.8, 2.54, 12.06], [-3.59, 3.81, 12.06], [-3.59, 1.27, 12.06], [-3.59, 0.0, 13.86], [-1.8, 1.27, 13.86], [-1.8, 3.81, 13.86], [-1.8, 2.54, 15.66], [-3.59, 3.81, 15.66], [-3.59, 1.27, 15.66], [-3.59, 0.0, 17.45], [-1.8, 1.27, 17.45], [-1.8, 3.81, 17.45], [-1.8, 2.54, 19.25], [-3.59, 3.81, 19.25], [-3.59, 1.27, 19.25], [-3.6, 0.0, 20.96], [-1.76, 1.17, 21.02], [-1.95, 3.7, 21.07], [-1.79, 2.41, 22.77], [-3.56, 3.65, 23.45], [-3.61, 1.24, 22.68], [-3.65, 0.21, 24.66], [-1.79, 1.13, 24.44], [-0.59, 3.8, 25.78], [-10.78, 5.08, 6.91], [-8.98, 1.23, 6.65], [-8.98, 3.86, 6.65], [-8.98, 2.54, 8.3], [-10.78, 3.8, 8.48], [-10.78, 1.27, 8.48], [-0.0, 0.0, 10.35], [-8.98, 1.27, 10.28], [-8.98, 3.82, 10.28], [-8.98, 2.54, 12.06], [0.0, 3.81, 12.06], [0.0, 1.27, 12.06], [0.0, 0.0, 13.86], [-8.98, 1.27, 13.86], [-8.98, 3.81, 13.86], [-8.98, 2.54, 15.66], [0.0, 3.81, 15.66], [0.0, 1.27, 15.66], [0.0, 0.0, 17.45], [-8.98, 1.27, 17.45], [-8.98, 3.81, 17.45], [-8.98, 2.54, 19.25], [0.0, 3.81, 19.25], [0.0, 1.27, 19.25], [-10.72, 0.01, 21.06], [-8.96, 1.1, 20.93], [-8.99, 3.69, 21.15], [-8.94, 2.65, 23.04], [-0.28, 3.99, 22.95], [-10.69, 1.46, 22.7], [-10.68, 0.18, 24.58], [-9.07, 1.43, 24.64], [-8.93, 4.04, 24.46], [-0.58, 1.55, 47.1], [-1.54, 2.04, 46.05], [-2.95, 1.39, 45.65], [-1.26, 3.25, 45.01], [-4.46, 4.66, 44.49], [-3.66, 0.95, 44.26], [-5.44, 3.5, 43.95], [-4.66, 2.11, 43.74], [-2.48, 0.75, 43.17], [-0.7, 3.96, 42.55], [-1.9, 4.9, 41.99], [-3.09, 3.96, 41.43], [-1.29, 0.78, 40.84], [-4.39, 1.97, 40.27], [-3.73, 3.43, 40.04], [-5.49, 0.89, 39.76], [-4.83, 4.51, 39.53], [-2.53, 3.32, 38.96], [-0.73, 1.43, 38.37], [-1.92, 2.38, 37.8], [-3.1, 1.43, 37.24], [-1.29, 3.32, 36.66], [-4.39, 4.51, 36.08], [-3.73, 0.89, 35.85], [-5.49, 3.43, 35.57], [-4.83, 1.97, 35.34], [-2.53, 0.78, 34.77], [-0.73, 3.97, 34.18], [-1.92, 4.92, 33.62], [-3.1, 3.97, 33.05], [-1.29, 0.78, 32.47], [-4.39, 1.97, 31.9], [-3.73, 3.43, 31.67], [-5.49, 0.9, 31.38], [-4.82, 4.53, 31.17], [-2.56, 3.28, 30.55], [-0.72, 1.4, 30.01], [-1.99, 2.23, 29.45], [-3.15, 1.16, 29.07], [-1.48, 3.04, 28.15], [-5.13, 4.74, 28.14], [-4.07, 0.82, 27.79], [-5.71, 3.49, 27.27], [-4.71, 2.22, 27.28], [-3.23, 0.21, 26.55], [-5.97, 1.55, 47.1], [-6.93, 2.04, 46.05], [-8.34, 1.39, 45.65], [-6.65, 3.25, 45.01], [-9.85, 4.66, 44.49], [-9.05, 0.95, 44.26], [-0.05, 3.5, 43.95], [-10.05, 2.11, 43.74], [-7.87, 0.75, 43.17], [-6.09, 3.96, 42.55], [-7.29, 4.9, 41.99], [-8.48, 3.96, 41.43], [-6.68, 0.78, 40.84], [-9.78, 1.97, 40.27], [-9.12, 3.43, 40.04], [-0.1, 0.89, 39.76], [-10.22, 4.51, 39.53], [-7.92, 3.32, 38.96], [-6.12, 1.43, 38.37], [-7.3, 2.38, 37.8], [-8.49, 1.43, 37.24], [-6.68, 3.32, 36.66], [-9.78, 4.51, 36.08], [-9.12, 0.89, 35.85], [-0.1, 3.43, 35.57], [-10.22, 1.97, 35.34], [-7.92, 0.78, 34.77], [-6.12, 3.97, 34.18], [-7.3, 4.92, 33.62], [-8.49, 3.97, 33.05], [-6.68, 0.78, 32.47], [-9.78, 1.97, 31.9], [-9.12, 3.43, 31.67], [-0.09, 0.89, 31.39], [-10.22, 4.51, 31.17], [-7.96, 3.31, 30.54], [-6.14, 1.48, 30.01], [-7.44, 2.26, 29.43], [-8.64, 1.21, 29.11], [-7.06, 3.02, 28.05], [-9.9, 4.25, 27.9], [-9.16, 0.61, 27.7], [-0.16, 3.18, 27.22], [-10.28, 1.66, 27.05], [-7.9, 0.43, 26.71]], "largest_force_eV_per_A": 0.056}, "notes_on_the_results": {"warnings": ["The joined cell has rearranged, moving an atom of O in ZrO₂ by 1.7 Å, and another search could end elsewhere.", "The crystals have begun to react or mix, and the values include that. These atoms have lost at least half of their shortest bonds to their own crystal, and are bonded to the other: 1 O of ZrO₂ (from Zr to Si).", "Alone, the slab of SiO₂ has rearranged, moving an atom of O by 2.0 Å. Its bare levels are that slab's, and the work is measured against it.", "The joined cell is the search's own, and wasn't started again from the lower bare film, so it may not be the lowest. A lower one would have a higher work, and could have another line-up and dipole.", "The comparison with measurements had each search's own bare slabs and joined cell, so it doesn't test a work that is found this way."], "why_null": "Values of bare_ionisation_energy_eV, bare_electron_affinity_eV and interface_dipole_eV that aren't known to be sound are left out."}, "run_times": ["structure search with the learned potential PET-MAD and D3 (189 atoms): 589 s on 16 vCPUs (Intel Xeon).", "r²SCAN+rVV10 potentials and edges of a bulk crystal in our DFT code, 2 runs (3 to 9 atoms): 3 to 8 s each on 16 vCPUs (AMD EPYC).", "HSE06 band edges of a bulk crystal in our DFT code, 2 runs (3 to 9 atoms): 7 to 16 s each on 16 vCPUs (AMD EPYC, Intel Xeon).", "r²SCAN+rVV10 relaxation of a slab in our DFT code, 5 runs (90 to 189 atoms): 68 to 606 s each on 16 vCPUs (AMD EPYC).", "r²SCAN+rVV10 single point of a slab in our DFT code, 5 runs (90 to 189 atoms): 23 to 229 s each on 16 vCPUs (AMD EPYC, Intel Xeon).", "r²SCAN+rVV10 relaxation of the film that starts from the table's slab in our DFT code (90 atoms): 115 s on 16 vCPUs (Intel Xeon).", "r²SCAN+rVV10 single point of the film that starts from the table's slab in our DFT code (90 atoms): 26 s on 16 vCPUs (Intel Xeon).", "HSE06 band edges of ZrO₂, at listed points and over the zone, in our DFT code (3 atoms): 10 s on 16 vCPUs (Intel Xeon).", "HSE06 band edges of SiO₂, at listed points and over the zone, in our DFT code (9 atoms): 8 s on 16 vCPUs (AMD EPYC)."]}